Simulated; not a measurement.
{"material": "Fd-3m Ge(100) on Pm-3m SrTiO₃(100)", "family": "junctions of semiconductors and insulators", "design": {"substrate": "SrTiO3", "film": "Ge", "fit": 1}, "method": "One abrupt interface between two stoichiometric slabs in vacuum, at 0 K, with the film strained to the substrate. Each crystal was relaxed beforehand in r²SCAN+rVV10 in VASP. The learned potential PET-MAD ranked its faces and endings, and with D3 chose the arrangement, and but for a ferromagnet set the film's thinning and inner displacements and each slab's far face, which DFT holds as they are. r²SCAN+rVV10 in our DFT code (PAW, 480 eV, dipole correction) relaxed up to 6 Å on each side of the interface, and the same atoms of each slab alone, for up to three pairs of endings. The values are those of the pair with the highest work of separation less what its two cuts cost in the potential. Band edges are those of the unstrained bulk crystals in HSE06, plus any spin–orbit shift from r²SCAN in VASP, lined up by the atoms' potentials in each slab's middle, and followed to the interface along any field there.", "check_against_measurements": {"summary": "The valence offsets were compared with published measurements on 103 pairs, whatever face was measured, and the conduction offsets on 40, many of them derived from measured gaps. They were 0.91 and 0.93 eV off (root mean square). Half of the valence offsets were within 0.38 eV, but 19 missed by over 1 eV, and the worst by 3.9 eV. Sorted afterwards, those with a face that is said to be made neutral by a partly filled plane, or with a warning of a field, did no better than predicting no change, and those with a gap of over 6 eV were about 1.2 eV off. The work and the dipole are unchecked. About a fifth of the library was added after this comparison: most of its magnets, ordered alloys and semimetals, every crystal of over 24 atoms, and those with Pr, Nd or a noble gas.", "properties": {"valence offset": {"bar": "missed, with a mean error in a change of 0.92 eV, against a bar of 0.35 and 1.76 for predicting no change", "least_change_taken_as_resolved": "0.95 eV"}, "conduction offset": {"bar": "missed, with a mean error in a change of 0.70 eV, against a bar of 0.35 and 1.42 for predicting no change", "least_change_taken_as_resolved": "0.95 eV"}}}, "warnings": ["Nothing tests whether the two crystals would react, or whether this interface could be grown. Other faces, endings or oxygen contents can give very different values."], "caution": "Some of these results are doubtful; see the notes after them.", "substrate": {"formula": "SrTiO3", "space_group": "Pm-3m", "lattice_lengths_A": [3.902, 3.902, 3.902], "face": "(100)", "cells_in_the_ending": 1, "outer_planes_before_relaxing": "SrO, TiO₂ at 2.0 Å", "hse06_gap_eV": 3.34, "spin_orbit_coupling_included": true, "bare_ionisation_energy_eV": 4.6, "bare_electron_affinity_eV": 1.27}, "film": {"formula": "Ge", "space_group": "Fd-3m", "lattice_lengths_A": [5.658, 5.658, 5.658], "face": "(100)", "cells_in_the_ending": 1, "outer_planes_before_relaxing": "Ge, Ge at 1.4 Å, Ge at 2.8 Å", "hse06_gap_eV": 0.67, "spin_orbit_coupling_included": true, "bare_ionisation_energy_eV": 4.6, "bare_electron_affinity_eV": 3.93}, "fit": "1 cell of Ge(100) on 1 of SrTiO₃(100), with [01-1] along [010], in 15.2 Å² and 43 atoms; the film is strained by −2.5% and −2.5% in the plane and +2.4% along its normal", "values": {"valence_offset_eV": 3.39, "conduction_offset_eV": 0.72, "work_of_separation_J_per_m2": 1.4, "shortest_distance_across_A": 1.97, "interface_dipole_eV": 3.38, "alignment": "a broken gap (type III), with the lower conduction edge in SrTiO₃ and the higher valence edge in Ge"}, "standard_errors": {"work_of_separation_J_per_m2": 0.01, "valence_offset_eV": 0.26, "conduction_offset_eV": 0.26, "interface_dipole_eV": 1.44, "shortest_distance_across_A": 0.02}, "definitions": {"valence_offset_eV": "The film's valence edge less the substrate's.", "conduction_offset_eV": "The film's conduction edge less the substrate's.", "work_of_separation_J_per_m2": "The energy to part the interface into two relaxed slabs, with the film still strained.", "shortest_distance_across_A": "The shortest distance between an atom of the substrate and one of the film.", "interface_dipole_eV": "How far joining raises the film's levels against the substrate's, from where a common vacuum level puts them.", "standard_errors": "Rough allowances for tied endings, a field in a slab or charge in r²SCAN's bands. They aren't statistical, and leave out the method's own error."}, "search": ["the learned potential PET-MAD, with D3's dispersion, relaxed 32 placings of 2 pairs of endings, and has a work of separation of 1.36 J/m² for this one", "SrTiO₃ ends, before relaxing and in one cell of its face, in SrO, TiO₂ at 2.0 Å", "Ge ends, before relaxing and in one cell of its face, in Ge, Ge at 1.4 Å, Ge at 2.8 Å"], "other_endings": ["in the same DFT with SrTiO₃ ending in TiO₂, SrO at 2.0 Å, which ranks 0.02 J/m² behind: valence offset +3.04 eV, conduction offset +0.38 eV, dipole +0.50 eV and work of separation 1.37 J/m²", "another pair of endings ties with the first, in this ranking or in the potential's alone, so its values could have come first"], "bonding": "shortest distance across 1.97 Å (Ge–O, the film's atom first); contacts within 1.17 times their covalent radii and 0.7 Å of both atoms' shortest: Ge–O 6.6 per nm² at 1.97 Å, Ge–Sr 6.6 per nm² at 3.56 Å", "structure": {"cell_A": [[3.902, 0.0, 0.0], [0.0, 3.902, 0.0], [0.0, 0.0, 56.0]], "symbols": "Ti O O Sr O Ti O O Sr O Ti O O Sr O Ti O O Sr O Ti O O Sr O Ge Ge Ge Ge Ge Ge Ge Ge Ge Ge Ge Ge Ge Ge Ge Ge H H", "substrate_atoms": 25, "positions_from_the_learned_potential_A": [[1.89, 1.9, 7.17], [0.05, 1.98, 7.09], [1.99, 0.03, 7.08], [3.87, 3.89, 8.91], [1.97, 1.96, 9.01], [1.91, 1.95, 10.98], [0.02, 1.95, 10.96], [1.98, 0.0, 10.96], [0.0, 0.0, 12.9], [1.95, 1.95, 12.9], [1.95, 1.95, 14.85], [0.0, 1.95, 14.85], [1.95, 0.0, 14.85], [0.0, 0.0, 16.81], [1.95, 1.95, 16.81], [1.95, 1.95, 18.76], [0.0, 1.95, 18.76], [1.95, 0.0, 18.76], [3.9, 3.9, 20.66], [1.95, 1.95, 20.73], [1.95, 1.92, 22.64], [0.0, 1.93, 22.69], [1.95, 0.0, 22.68], [0.0, 3.79, 24.47], [1.95, 2.07, 24.66], [1.95, 0.31, 47.96], [0.0, 0.3, 46.55], [3.9, 2.25, 45.11], [1.95, 2.25, 43.66], [1.95, 0.3, 42.21], [3.9, 0.3, 40.77], [3.9, 2.25, 39.32], [1.95, 2.25, 37.87], [1.95, 0.3, 36.42], [3.9, 0.3, 34.97], [3.9, 2.25, 33.52], [1.95, 2.25, 32.08], [1.95, 0.3, 30.63], [0.0, 0.36, 29.17], [0.0, 2.31, 27.69], [1.96, 1.4, 26.46], [1.95, 3.05, 48.92], [1.95, 1.51, 48.89]], "relaxed_positions_A": [[1.89, 1.9, 7.17], [0.05, 1.98, 7.09], [1.99, 0.03, 7.08], [3.87, 3.89, 8.91], [1.97, 1.96, 9.01], [1.91, 1.95, 10.98], [0.02, 1.95, 10.96], [1.98, 0.0, 10.96], [0.0, 0.0, 12.9], [1.95, 1.95, 12.9], [1.95, 1.95, 14.85], [0.0, 1.95, 14.85], [1.95, 0.0, 14.85], [0.0, 0.0, 16.81], [1.95, 1.95, 16.81], [1.95, 1.95, 18.76], [0.0, 1.95, 18.76], [1.95, 0.0, 18.76], [3.9, 3.89, 20.68], [1.95, 1.96, 20.71], [1.95, 1.91, 22.66], [0.0, 1.94, 22.66], [1.95, 0.01, 22.65], [0.0, 3.78, 24.48], [1.95, 2.07, 24.63], [1.96, 0.3, 47.98], [0.01, 0.29, 46.57], [3.91, 2.24, 45.13], [1.96, 2.24, 43.68], [1.95, 0.29, 42.24], [3.9, 0.29, 40.79], [3.9, 2.24, 39.34], [1.95, 2.24, 37.89], [1.95, 0.29, 36.44], [3.9, 0.29, 35.0], [3.9, 2.24, 33.55], [1.95, 2.24, 32.1], [1.95, 0.29, 30.65], [0.0, 0.33, 29.2], [0.0, 2.29, 27.72], [1.95, 1.39, 26.48], [1.96, 3.04, 48.94], [1.95, 1.49, 48.92]], "largest_force_eV_per_A": 0.023}, "notes_on_the_results": {"known_limit": "Where a line on other endings gives only their values, their warnings weren't printed. Such an ending may have a field, charge in its bands, next to no gap or rearranged atoms, as about half of those in a test of junctions did. Our DFT code often warns that a k-mesh, which is shifted off Γ, lacks the crystal's symmetry. For 107 bulk crystals with that warning, the HSE06 gaps were within 0.1 eV of VASP's. Its effect on the slabs is untested. A slab of diamond, Si, Ge or a Si–Ge alloy has its far face, away from the interface, capped with hydrogen, which the counts of atoms include.", "warnings": ["Alone, the slab of Ge has states deep in its gap, as a face that isn't fully reconstructed does. Its bare levels, the dipole and the work may therefore be far from a real surface's.", "In r²SCAN's narrower gaps the two crystals' bands overlap, so charge that passes between them may make the offsets too small."]}, "run_times": ["structure search with the learned potential PET-MAD and D3 (43 atoms): 113 s on 16 vCPUs (AMD EPYC).", "r²SCAN+rVV10 potentials and edges of a bulk crystal in our DFT code, 2 runs (2 to 5 atoms): 3 to 4 s each on 16 vCPUs (AMD EPYC).", "HSE06 band edges of a bulk crystal in our DFT code, 2 runs (2 to 5 atoms): 4 to 5 s each on 16 vCPUs (AMD EPYC, Intel Xeon).", "r²SCAN+rVV10 relaxation of a slab in our DFT code, 5 runs (18 to 43 atoms): 26 to 326 s each on 16 vCPUs (AMD EPYC, Intel Xeon).", "r²SCAN+rVV10 single point of a slab in our DFT code, 5 runs (18 to 43 atoms): 10 to 39 s each on 16 vCPUs (AMD EPYC)."]}